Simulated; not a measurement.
{"subject": "Diffusion of Ta along the coincidence interface of Cu(111) with Si-terminated 3C-SiC(111)", "series": ["Solutes and the host's own atoms diffusing along the coincidence interface of Cu(111) with Si-terminated 3C-SiC(111), in which the moving element changes", "Diffusion of Ta along interfaces of Cu (fcc), in which the liner or cap changes"], "method": "Plane-wave PAW r²SCAN, at a cutoff of 450 eV, with no spin–orbit coupling, zero-point energy, tunnelling or entropy. The periodic cell has 163 sites and one defect, 9.1 Å from its images. Its size is fixed, as are the atoms at its second interface, 14.4 Å away through the Cu and 10.3 Å on the other side. The perfect crystal's cell has 108 sites, and meshes that are about as dense. A learned potential proposed the defect's forms and the hops between them, some of several atoms at once, from 4.5 Å into the Cu, where heights are negative, to 1.0 Å beyond the interface. The guest wasn't tried on the sites of the SiC or inside that, where it may lie lower. An optimiser of ours then relaxed on r²SCAN's forces the forms that might be lowest, and the forms and saddles of the lowest routes, aiming at 0.03 eV/Å, on 6 k-points and with a Gaussian smearing of 0.25 eV. It passed by those of the host's hops that the potential, corrected by the case's DFT results, put about 0.3 eV or more under their route's top. Hops in which atoms pass from site to site in a ring round the cell were left out. Each relaxed hop was traced from end to end, in steps that move no atom by more than about 1 Å, so a short one may have no points but its ends and its top. No frequencies were calculated. Each energy is a single point on 34 k-points, with a search for lower electronic states, extrapolated from a smearing of 0.15 eV. There the program solves a few k-points and interpolates to the rest, and the search's trials take a coarser mesh. The other methods are such single points on r²SCAN's deciding structures, on 34 k-points, scaled to their own volume of Cu: PBEsol (390 eV, lengths × 0.9964) and RPBE (390 eV, lengths × 1.0269). Lengths, charges and moments are r²SCAN's. A route is a chain of hops that carries Ta on without end, at least partly along the named direction, and its migration barrier is its highest point over that defect's lowest form. A guest and its vacancy or extra atom travel together, within about half the cell's width, so routes on which they part are left out. Each activation energy counts from the lowest state in its own cell, so where the interface binds the mover it can have a higher one than the crystal and still carry more. An activation energy adds the cost of forming that defect from the lowest state of Ta in the same cell, with the host's atoms taken from or given to the perfect crystal.", "known_errors": "In random cases without a gap, a second search, twice as hard and on another potential, changed the easiest direction's value by 0.03 eV on average (2% of the mean value), and by over 0.1 eV in 4 of 32, and the other direction's by 0.02 eV on average (1% of the mean value), and by over 0.1 eV in 3 of 32. In tests, mostly of metals' grain boundaries, a new search in a cell of about twice the area changed the easiest direction's value by 0.15 eV on average (8% of the mean value), and by over 0.1 eV in 7 of 12, and the other direction's by 0.13 eV on average (6% of the mean value), and by over 0.1 eV in 3 of 11. One ordered boundary or interface at 0 K isn't a real one, which is more disordered and has many routes.", "lab_check": "This sort missed its lab check, of activation energies along wires' interfaces. Differences between liners or caps were off by 0.39 eV, or 128% of their measured size. Real liners and caps are often amorphous, and ours are crystals.", "clean_interface": {"method": "r²SCAN", "surface_cells_of_wire_and_partner": [13, 9], "angle_between_their_shortest_lattice_vectors_deg": 13.9, "wire_strain_percent": 0, "partner_principal_strains_percent": [-1.4, -1.4], "wire_thickness_A": 14.4, "partner_thickness_A": 10.3, "wire_atoms_in_a_full_layer": 13, "wire_atoms_added_at_the_interface": 0, "wires_outer_layers": [{"atoms": 13, "spacing_from_the_partners_first_layer_A": 2.2}], "pairs_across_the_interface": {"Cu-C": {"shortest_A": 2.81}, "Cu-Si": {"shortest_A": 2.33, "within_2.92_A": {"pairs_per_nm2": 26.4, "mean_A": 2.55}}}, "work_of_separation_J_m2": 3.3, "work_of_parting_one_layer_within_the_wire_J_m2": 2.95, "found_by": "learned potentials' searches over translations and the number of the wire's atoms, with the lowest forms relaxed in r²SCAN. The orientation and termination were chosen, and the interface was kept sharp."}, "in_the_perfect_crystal": [{"defect": "Ta on a site", "searched": {"PET-MAD": {"starts": 5, "forms": 1}, "r²SCAN": {"forms": 1}}, "forms": [{"form": "A", "Ta": {"neighbours_A": {"Cu": [2.59, 2.59, 2.59, 2.59, 2.59, 2.59, 2.59, 2.59, 2.59, 2.59, 2.59, 2.59]}, "next_atom_beyond_those_A": 3.57, "Voronoi_volume_A3": 12.3, "from_the_nearest_Cu_site_A": 0.0, "Bader_charge_e": 1.18, "moment_muB": 0.0}, "over_the_lowest_form_eV": {"r²SCAN": 0.0}}], "lowest_form_over_the_lowest_state_of_Ta_here_eV": {"r²SCAN": 0.0, "PBEsol": 0.0, "RPBE": 0.0}}, {"defect": "Ta in place of Cu, with one Cu vacancy", "searched": {"PET-MAD": {"starts": 20, "forms": 6, "paths": 8}, "r²SCAN": {"forms": 6, "paths": 2}}, "forms": [{"form": "A", "Ta": {"neighbours_A": {"Cu": [2.59, 2.59, 2.59, 2.59, 2.59, 2.59, 2.59, 2.59, 2.6, 2.6, 2.6, 2.6]}, "next_atom_beyond_those_A": 3.57, "Voronoi_volume_A3": 12.3, "from_the_nearest_Cu_site_A": 0.01, "Bader_charge_e": 1.18, "moment_muB": 0.0}, "emptiest_Cu_site_before_it_was_emptied": {"neighbours_A": {"Cu": [2.53, 2.53, 2.53, 2.53, 2.53, 2.53, 2.53, 2.53, 2.53, 2.53, 2.53, 2.53]}, "next_atom_beyond_those_A": 3.58, "Voronoi_volume_A3": 11.4}, "nearest_atom_to_that_site_now_A": 2.48, "Ta_to_that_A": 6.68, "over_the_lowest_form_eV": {"r²SCAN": 0.0}}, {"form": "B", "Ta": {"neighbours_A": {"Cu": [2.55, 2.55, 2.55, 2.55, 2.58, 2.58, 2.64, 2.64, 2.64, 2.64, 2.67]}, "next_atom_beyond_those_A": 3.39, "Voronoi_volume_A3": 13.5, "from_the_nearest_Cu_site_A": 0.16, "Bader_charge_e": 1.19, "moment_muB": 0.0}, "emptiest_Cu_site_before_it_was_emptied": {"neighbours_A": {"Cu": [2.53, 2.53, 2.53, 2.53, 2.53, 2.53, 2.53, 2.53, 2.53, 2.53, 2.53, 2.53]}, "next_atom_beyond_those_A": 3.58, "Voronoi_volume_A3": 11.4}, "nearest_atom_to_that_site_now_A": 2.36, "Ta_to_that_A": 2.36, "over_the_lowest_form_eV": {"r²SCAN": 0.01}}, {"form": "C", "Ta": {"neighbours_A": {"Cu": [2.58, 2.58, 2.58, 2.58, 2.59, 2.59, 2.6, 2.6, 2.6, 2.6, 2.61, 2.62]}, "next_atom_beyond_those_A": 3.55, "Voronoi_volume_A3": 12.3, "from_the_nearest_Cu_site_A": 0.03, "Bader_charge_e": 1.18, "moment_muB": 0.0}, "emptiest_Cu_site_before_it_was_emptied": {"neighbours_A": {"Cu": [2.53, 2.53, 2.53, 2.53, 2.53, 2.53, 2.53, 2.53, 2.53, 2.53, 2.53, 2.53]}, "next_atom_beyond_those_A": 3.58, "Voronoi_volume_A3": 11.4}, "nearest_atom_to_that_site_now_A": 2.41, "Ta_to_that_A": 5.03, "over_the_lowest_form_eV": {"r²SCAN": 0.02}}, {"form": "D", "Ta": {"neighbours_A": {"Cu": [2.58, 2.58, 2.58, 2.59, 2.59, 2.59, 2.59, 2.59, 2.59, 2.59, 2.59, 2.59]}, "next_atom_beyond_those_A": 3.57, "Voronoi_volume_A3": 12.2, "from_the_nearest_Cu_site_A": 0.0, "Bader_charge_e": 1.17, "moment_muB": 0.0}, "emptiest_Cu_site_before_it_was_emptied": {"neighbours_A": {"Cu": [2.53, 2.53, 2.53, 2.53, 2.53, 2.53, 2.53, 2.53, 2.53, 2.53, 2.53, 2.53]}, "next_atom_beyond_those_A": 3.58, "Voronoi_volume_A3": 11.4}, "nearest_atom_to_that_site_now_A": 2.48, "Ta_to_that_A": 3.58, "over_the_lowest_form_eV": {"r²SCAN": 0.06}}], "lowest_form_over_the_lowest_state_of_Ta_here_eV": {"r²SCAN": 1.12, "PBEsol": 1.22, "RPBE": 0.97}, "main_hops": [{"hop": 1, "between_forms": ["B", "B"], "atoms_that_move_A": [["Ta", 2.2]], "Ta_at_the_top": {"neighbours_A": {"Cu": [2.45, 2.45, 2.45, 2.45, 2.75, 2.75, 2.75, 2.75]}, "next_atom_beyond_those_A": 3.27, "Voronoi_volume_A3": 15.1, "Bader_charge_e": 1.21, "moment_muB": 0.0}, "top_over_its_two_ends_eV": {"r²SCAN": [0.76, 0.76]}, "top_over_the_lowest_form_eV": {"r²SCAN": 0.77}}], "lowest_route_in_any_direction": {"hops_in_a_repeat": 5, "repeat_A": 2.53, "highest_hop": 1, "migration_barrier_eV": {"r²SCAN": 0.77, "PBEsol": 0.75, "RPBE": 0.79}}}, {"defect": "Ta as an interstitial, or on a site beside an interstitial Cu atom", "not_calculated": "The learned potential put this defect's forms, and any routes that it found, over 1 eV above another's."}], "at_the_interface": [{"defect": "Ta on a site", "searched": {"PET-MAD": {"starts": 26, "forms": 10}, "r²SCAN": {"forms": 1}}, "forms": [{"form": "A", "Ta": {"height_A": -0.88, "neighbours_A": {"C": [2.54], "Cu": [2.56, 2.56, 2.59, 2.62, 2.62, 2.66, 2.7, 2.7, 2.74], "Si": [2.66, 2.68, 2.77]}, "next_atom_beyond_those_A": 3.67, "Voronoi_volume_A3": 12.9, "from_the_nearest_Cu_site_A": 0.33, "Bader_charge_e": 1.18, "moment_muB": 0.0}, "over_the_lowest_form_eV": {"r²SCAN": 0.0}}], "lowest_form_over_the_lowest_state_of_Ta_here_eV": {"r²SCAN": 0.0, "PBEsol": 0.0, "RPBE": 0.0}}, {"defect": "Ta in place of Cu, with one Cu vacancy", "searched": {"PET-MAD": {"starts": 240, "forms": 208, "paths": 205}, "r²SCAN": {"forms": 28, "paths": 16, "further_tops_looked_at": 6}}, "forms": [{"form": "A", "Ta": {"height_A": -0.88, "neighbours_A": {"C": [2.53], "Cu": [2.55, 2.58, 2.64, 2.65, 2.65, 2.68, 2.69, 2.71, 2.73], "Si": [2.65, 2.68, 2.79]}, "next_atom_beyond_those_A": 3.66, "Voronoi_volume_A3": 13.1, "from_the_nearest_Cu_site_A": 0.3, "Bader_charge_e": 1.19, "moment_muB": 0.0}, "emptiest_Cu_site_before_it_was_emptied": {"height_A": -1.07, "neighbours_A": {"Cu": [2.47, 2.51, 2.51, 2.54, 2.55, 2.56, 2.57, 2.57, 2.58], "Si": [2.6, 2.74]}, "next_atom_beyond_those_A": 3.11, "Voronoi_volume_A3": 12.4}, "nearest_atom_to_that_site_now_A": 2.18, "Ta_to_that_A": 4.66, "over_the_lowest_form_eV": {"r²SCAN": 0.0}}, {"form": "B", "Ta": {"height_A": -0.89, "neighbours_A": {"Cu": [2.52, 2.6, 2.63, 2.65, 2.65, 2.72, 2.72, 2.72], "C": [2.54], "Si": [2.65, 2.68, 2.8]}, "next_atom_beyond_those_A": 3.63, "Voronoi_volume_A3": 14.3, "from_the_nearest_Cu_site_A": 0.29, "Bader_charge_e": 1.2, "moment_muB": 0.0}, "emptiest_Cu_site_before_it_was_emptied": {"height_A": -1.0, "neighbours_A": {"Cu": [2.47, 2.52, 2.52, 2.54, 2.56, 2.58, 2.6, 2.62, 2.62], "Si": [2.57, 2.69, 3.07], "C": [2.81]}, "next_atom_beyond_those_A": 3.63, "Voronoi_volume_A3": 12.4}, "nearest_atom_to_that_site_now_A": 2.34, "Ta_to_that_A": 2.52, "over_the_lowest_form_eV": {"r²SCAN": 0.02}}, {"form": "C", "Ta": {"height_A": -0.87, "neighbours_A": {"C": [2.52], "Cu": [2.58, 2.59, 2.6, 2.61, 2.66, 2.68, 2.69, 2.71, 2.74], "Si": [2.66, 2.71, 2.73]}, "next_atom_beyond_those_A": 3.65, "Voronoi_volume_A3": 13.1, "from_the_nearest_Cu_site_A": 0.38, "Bader_charge_e": 1.19, "moment_muB": 0.0}, "emptiest_Cu_site_before_it_was_emptied": {"height_A": -1.16, "neighbours_A": {"Si": [2.39], "Cu": [2.47, 2.49, 2.52, 2.52, 2.53, 2.54, 2.54, 2.55, 2.57]}, "next_atom_beyond_those_A": 3.22, "Voronoi_volume_A3": 12.3}, "nearest_atom_to_that_site_now_A": 1.96, "Ta_to_that_A": 4.11, "over_the_lowest_form_eV": {"r²SCAN": 0.08}}, {"form": "D", "Ta": {"height_A": -2.87, "neighbours_A": {"Cu": [2.55, 2.56, 2.58, 2.59, 2.59, 2.6, 2.61, 2.68, 2.74, 2.76, 2.77, 3.11, 3.18]}, "next_atom_beyond_those_A": 3.57, "Voronoi_volume_A3": 14.0, "from_the_nearest_Cu_site_A": 0.33, "Bader_charge_e": 1.22, "moment_muB": 0.0}, "emptiest_Cu_site_before_it_was_emptied": {"height_A": -1.0, "neighbours_A": {"Cu": [2.47, 2.52, 2.52, 2.54, 2.56, 2.58, 2.6, 2.62, 2.62], "Si": [2.57, 2.69, 3.07], "C": [2.81]}, "next_atom_beyond_those_A": 3.63, "Voronoi_volume_A3": 12.4}, "nearest_atom_to_that_site_now_A": 2.17, "Ta_to_that_A": 2.29, "over_the_lowest_form_eV": {"r²SCAN": 0.86}}, {"form": "E", "Ta": {"height_A": -3.07, "neighbours_A": {"Cu": [2.52, 2.54, 2.59, 2.6, 2.63, 2.63, 2.66, 2.66, 2.67, 2.69, 2.72]}, "next_atom_beyond_those_A": 3.17, "Voronoi_volume_A3": 13.9, "from_the_nearest_Cu_site_A": 0.28, "Bader_charge_e": 1.19, "moment_muB": 0.0}, "emptiest_Cu_site_before_it_was_emptied": {"height_A": -3.18, "neighbours_A": {"Cu": [2.49, 2.51, 2.52, 2.52, 2.52, 2.53, 2.53, 2.54, 2.54, 2.55, 2.57, 2.62]}, "next_atom_beyond_those_A": 3.51, "Voronoi_volume_A3": 11.5}, "nearest_atom_to_that_site_now_A": 2.26, "Ta_to_that_A": 2.26, "over_the_lowest_form_eV": {"r²SCAN": 1.1}}, {"form": "F", "Ta": {"height_A": -3.12, "neighbours_A": {"Cu": [2.53, 2.55, 2.56, 2.58, 2.61, 2.63, 2.64, 2.65, 2.66, 2.67, 2.7]}, "next_atom_beyond_those_A": 3.37, "Voronoi_volume_A3": 13.9, "from_the_nearest_Cu_site_A": 0.13, "Bader_charge_e": 1.19, "moment_muB": 0.0}, "emptiest_Cu_site_before_it_was_emptied": {"height_A": -3.16, "neighbours_A": {"Cu": [2.51, 2.52, 2.52, 2.52, 2.52, 2.52, 2.53, 2.55, 2.55, 2.56, 2.6, 2.62]}, "next_atom_beyond_those_A": 3.48, "Voronoi_volume_A3": 11.6}, "nearest_atom_to_that_site_now_A": 2.39, "Ta_to_that_A": 2.4, "over_the_lowest_form_eV": {"r²SCAN": 1.17}}], "lowest_form_over_the_lowest_state_of_Ta_here_eV": {"r²SCAN": 0.89, "PBEsol": 1.02, "RPBE": 0.82}, "main_hops": [{"hop": 1, "between_forms": ["E", "F"], "atoms_that_move_A": [["Ta", 2.14]], "Ta_at_the_top": {"height_A": -2.95, "neighbours_A": {"Cu": [2.41, 2.47, 2.53, 2.55, 2.68, 2.74, 2.85, 2.86]}, "next_atom_beyond_those_A": 3.05, "Voronoi_volume_A3": 15.5, "Bader_charge_e": 1.23, "moment_muB": -0.0}, "top_over_its_two_ends_eV": {"r²SCAN": [0.7, 0.62]}, "top_over_the_lowest_form_eV": {"r²SCAN": 1.8}}, {"hop": 2, "between_forms": ["one that isn't listed", "D"], "atoms_that_move_A": [["Cu", 2.88]], "Cu_at_the_top": {"height_A": -1.93, "neighbours_A": {"Cu": [2.35, 2.39, 2.46, 2.56, 2.69, 2.86], "Ta": [2.48]}, "next_atom_beyond_those_A": 2.97, "Voronoi_volume_A3": 15.2, "Bader_charge_e": -0.04, "moment_muB": 0.0}, "top_over_the_lowest_form_eV": {"r²SCAN": 1.91}}, {"hop": 3, "between_forms": ["E", "D"], "atoms_that_move_A": [["Cu", 2.87]], "Cu_at_the_top": {"height_A": -1.96, "neighbours_A": {"Cu": [2.33, 2.34, 2.44, 2.52, 2.68, 2.85, 2.9], "Ta": [2.46]}, "next_atom_beyond_those_A": 3.03, "Voronoi_volume_A3": 14.9, "Bader_charge_e": -0.06, "moment_muB": -0.0}, "top_over_its_two_ends_eV": {"r²SCAN": [0.87, 1.11]}, "top_over_the_lowest_form_eV": {"r²SCAN": 1.97}}], "lowest_route_along_[-101]": {"hops_in_a_repeat": 40, "repeat_A": {"[-101]": 8.85, "[1-21]": 2.19}, "highest_hop": 3, "migration_barrier_eV": {"r²SCAN": 1.97, "PBEsol": 1.93, "RPBE": 1.7}}, "lowest_route_along_[1-21]": {"hops_in_a_repeat": 40, "repeat_A": {"[-101]": 8.85, "[1-21]": 2.19}, "highest_hop": 3, "migration_barrier_eV": {"r²SCAN": 1.97, "PBEsol": 1.93, "RPBE": 1.7}}}, {"defect": "Ta as an interstitial, or on a site beside an interstitial Cu atom", "not_calculated": "The learned potential put this defect's forms, and any routes that it found, over 1 eV above another's."}], "result": {"in the perfect crystal": {"carried_in_r²SCAN_by": "Ta in place of Cu, with one Cu vacancy", "activation_energy_eV": {"r²SCAN": 1.89, "PBEsol": 1.97, "RPBE": 1.76}}, "along [-101]": {"carried_in_r²SCAN_by": "Ta in place of Cu, with one Cu vacancy", "activation_energy_eV": {"r²SCAN": 2.86, "PBEsol": 2.96, "RPBE": 2.53}}, "along [1-21]": {"carried_in_r²SCAN_by": "Ta in place of Cu, with one Cu vacancy", "activation_energy_eV": {"r²SCAN": 2.86, "PBEsol": 2.96, "RPBE": 2.53}}, "segregation_energy_eV_negative_if_bound": {"r²SCAN": -1.07, "PBEsol": -1.03, "RPBE": -0.99}, "easiest_top_over_the_lowest_state_in_the_perfect_crystal_eV": {"r²SCAN": 1.79, "PBEsol": 1.93, "RPBE": 1.54}, "easiest_direction_less_the_perfect_crystal_eV": {"r²SCAN": 0.97, "PBEsol": 0.99, "RPBE": 0.77}, "agreement": "The methods agree on the sign. In r²SCAN, PBEsol and RPBE the activation energy is higher along the interface. They span 0.22 eV, or 22% of the largest.", "with_the_segregation_energy_counted": {"about": "That difference plus the segregation energy is the change in the activation energy of the flux of Ta, while it's dilute and in equilibrium with the perfect crystal. A strongly bound one soon fills its sites, and then gains less.", "easiest_direction_less_the_perfect_crystal_eV": {"r²SCAN": -0.1, "PBEsol": -0.04, "RPBE": -0.22}, "agreement": "In r²SCAN and RPBE that flux has a lower activation energy along the interface. In PBEsol the difference is within 0.05 eV of zero. They span 0.18 eV, or 82% of the largest."}, "log10_rates": {"about": "The common logarithm of (kT/h) exp(−E/kT), per second, with that activation energy as E. The prefactor is assumed, and entropies and correlation are left out, so it may be off by a few powers of ten.", "at_100_C": {"easiest direction": {"r²SCAN": -25.7, "PBEsol": -27.1, "RPBE": -21.3, "spread": 5.8}, "perfect crystal": {"r²SCAN": -12.6, "PBEsol": -13.7, "RPBE": -10.9, "spread": 2.8}}, "at_400_C": {"easiest direction": {"r²SCAN": -8.3, "PBEsol": -9.0, "RPBE": -5.8, "spread": 3.2}, "perfect crystal": {"r²SCAN": -1.0, "PBEsol": -1.6, "RPBE": -0.0, "spread": 1.6}}}}, "structures": {"of": "Ta in place of Cu, with one Cu vacancy, at the interface, relaxed in r²SCAN", "cell_A": [[8.8487, 2.1895, 0.0], [-6.3205, 6.5684, 0.0], [0.0, 0.0, 24.6907]], "interface_at_z_A": 12.35, "symbols": "Si Si Si Si Si Si Si Si Si C C C C C C C C C Cu Cu Cu Cu Cu Cu Cu Cu Cu Cu Cu Cu Cu Si Si Si Si Si Si Si Si Si C C C C C C C C C Si Si Si Si Si Si Si Si Si C C C C C C C C C Si Si Si Si Si Si Si Si Si C C C C C C C C C Cu Cu Cu Cu Cu Cu Cu Cu Cu Cu Cu Cu Cu Cu Cu Cu Cu Cu Cu Cu Cu Cu Cu Cu Cu Cu Cu Cu Cu Cu Cu Cu Cu Cu Cu Cu Cu Cu Cu Cu Cu Cu Cu Cu Cu Cu Cu Cu Cu Cu Cu Cu Cu Cu Cu Cu Cu Cu Cu Cu Cu Cu Cu Cu Cu Cu Cu Cu Cu Cu Cu Cu Cu Cu Cu Cu Ta", "lowest_form_A": [[-2.1, 2.19, 21.06], [-6.31, 6.56, 21.04], [0.85, 2.91, 21.06], [-4.21, 4.38, 21.06], [-3.35, 7.3, 21.06], [3.8, 3.65, 21.06], [-1.25, 5.11, 21.08], [5.92, 1.46, 21.06], [1.69, 5.83, 21.06], [-0.83, 3.4, 21.69], [1.28, 1.2, 21.67], [2.11, 4.13, 21.62], [-2.94, 5.59, 21.69], [4.23, 1.94, 21.62], [5.06, 4.87, 21.62], [0.01, 6.33, 21.69], [7.19, 2.69, 21.67], [2.94, 7.06, 21.67], [5.03, 4.46, 23.58], [3.69, 6.58, 23.55], [-6.31, 6.56, 23.5], [-1.25, 2.24, 23.5], [-2.57, 4.43, 23.49], [-3.74, 6.54, 23.5], [1.32, 2.08, 23.55], [-0.01, 4.31, 23.49], [-1.18, 6.58, 23.49], [3.9, 2.17, 23.58], [2.48, 4.3, 23.58], [1.23, 6.54, 23.5], [6.4, 2.28, 23.55], [2.87, 0.69, 13.48], [-1.31, 5.12, 13.42], [-0.42, 8.03, 13.44], [0.86, 2.9, 13.44], [1.68, 5.86, 13.44], [-6.35, 6.57, 13.46], [3.77, 3.74, 13.48], [-4.22, 4.4, 13.46], [6.73, 4.39, 13.44], [4.17, 1.96, 13.99], [-0.02, 6.33, 14.09], [7.14, 2.69, 14.12], [2.08, 4.16, 14.13], [2.94, 7.06, 14.12], [1.22, 1.21, 14.15], [5.06, 4.9, 14.13], [-2.96, 5.6, 14.15], [-0.84, 3.42, 14.07], [-2.96, 5.6, 16.02], [-0.84, 3.42, 15.99], [-0.01, 6.33, 15.99], [1.24, 1.21, 16.02], [2.09, 4.15, 16.01], [2.94, 7.06, 16.01], [4.19, 1.96, 15.97], [5.05, 4.88, 16.02], [7.15, 2.68, 16.0], [-1.69, 6.83, 16.61], [0.41, 4.63, 16.64], [1.25, 7.55, 16.63], [2.52, 2.44, 16.61], [3.36, 5.36, 16.64], [-4.64, 6.08, 16.64], [5.46, 3.16, 16.61], [-2.53, 3.9, 16.64], [-0.44, 1.71, 16.63], [-2.53, 3.9, 18.54], [-0.43, 1.71, 18.52], [0.42, 4.62, 18.53], [-4.64, 6.08, 18.53], [2.53, 2.43, 18.52], [3.37, 5.35, 18.53], [-1.68, 6.82, 18.53], [5.47, 3.16, 18.52], [1.26, 7.54, 18.52], [-1.26, 5.12, 19.16], [0.84, 2.91, 19.15], [1.68, 5.84, 19.15], [-3.37, 7.3, 19.15], [3.79, 3.65, 19.14], [-4.22, 4.38, 19.16], [-0.42, 8.03, 19.15], [-2.11, 2.19, 19.15], [-6.32, 6.57, 19.14], [6.35, 3.65, 0.91], [5.08, 5.85, 0.91], [-5.01, 5.84, 0.9], [0.02, 1.44, 0.91], [-1.25, 3.64, 0.88], [-2.48, 5.84, 0.88], [2.59, 1.44, 0.91], [1.29, 3.61, 0.91], [0.05, 5.8, 0.88], [5.13, 1.44, 0.9], [3.83, 3.63, 0.92], [2.56, 5.8, 0.91], [1.32, 8.0, 0.9], [7.66, 2.89, 2.97], [-2.46, 2.89, 2.96], [-3.72, 5.09, 2.96], [1.34, 0.7, 2.97], [0.06, 2.89, 2.96], [-1.19, 5.08, 2.95], [-2.44, 7.27, 2.96], [2.6, 2.89, 2.98], [1.33, 5.07, 2.98], [0.08, 7.26, 2.96], [5.13, 2.89, 2.97], [3.86, 5.08, 2.98], [2.6, 7.27, 2.97], [-2.42, 4.33, 5.03], [-3.68, 6.53, 5.02], [1.37, 2.15, 5.04], [0.1, 4.33, 5.04], [-1.15, 6.52, 5.03], [3.9, 2.15, 5.02], [2.63, 4.33, 5.04], [1.38, 6.52, 5.04], [6.43, 2.14, 5.03], [5.16, 4.34, 5.03], [3.9, 6.53, 5.04], [-6.22, 6.53, 5.03], [-1.16, 2.15, 5.03], [-1.13, 3.59, 7.1], [-2.38, 5.78, 7.08], [2.68, 1.41, 7.09], [1.4, 3.58, 7.11], [0.14, 5.77, 7.12], [5.2, 1.4, 7.1], [3.93, 3.58, 7.1], [2.67, 5.77, 7.1], [1.4, 7.97, 7.08], [6.45, 3.6, 7.09], [5.18, 5.78, 7.1], [-4.91, 5.79, 7.08], [0.14, 1.4, 7.09], [0.15, 2.86, 9.17], [-1.09, 5.02, 9.17], [-2.33, 7.21, 9.17], [2.71, 2.85, 9.21], [1.42, 5.01, 9.2], [0.18, 7.21, 9.16], [5.24, 2.85, 9.18], [3.96, 5.02, 9.18], [2.71, 7.23, 9.11], [7.76, 2.86, 9.12], [-2.37, 2.86, 9.17], [-3.62, 5.04, 9.14], [1.46, 0.69, 9.15], [1.35, 2.24, 11.23], [-0.96, 6.33, 11.26], [2.7, 4.34, 11.32], [1.54, 6.48, 11.17], [6.58, 2.06, 11.22], [5.32, 4.34, 11.32], [4.02, 6.5, 11.19], [-6.11, 6.54, 11.14], [-1.1, 2.12, 11.22], [-2.28, 4.32, 11.26], [-3.62, 6.45, 11.22], [4.02, 2.04, 11.46]], "top_of_the_easiest_route_A": [[-2.1, 2.19, 21.06], [-6.31, 6.56, 21.04], [0.85, 2.91, 21.06], [-4.21, 4.38, 21.06], [-3.35, 7.3, 21.06], [3.8, 3.65, 21.06], [-1.25, 5.11, 21.08], [5.92, 1.46, 21.06], [1.69, 5.83, 21.06], [-0.83, 3.4, 21.69], [1.28, 1.2, 21.67], [2.11, 4.13, 21.62], [-2.94, 5.59, 21.69], [4.23, 1.94, 21.62], [5.06, 4.87, 21.62], [0.01, 6.33, 21.69], [7.19, 2.69, 21.67], [2.94, 7.06, 21.67], [5.03, 4.46, 23.58], [3.69, 6.58, 23.55], [-6.31, 6.56, 23.5], [-1.25, 2.24, 23.5], [-2.57, 4.43, 23.49], [-3.74, 6.54, 23.5], [1.32, 2.08, 23.55], [-0.01, 4.31, 23.49], [-1.18, 6.58, 23.49], [3.9, 2.17, 23.58], [2.48, 4.3, 23.58], [1.23, 6.54, 23.5], [6.4, 2.28, 23.55], [2.96, 0.73, 13.46], [-1.23, 5.12, 13.48], [-0.39, 8.03, 13.43], [0.87, 2.97, 13.5], [1.73, 5.9, 13.46], [-6.3, 6.61, 13.45], [3.85, 3.68, 13.46], [-4.18, 4.41, 13.45], [6.76, 4.4, 13.44], [4.23, 1.96, 14.05], [0.03, 6.34, 14.12], [7.18, 2.7, 14.11], [2.15, 4.18, 14.11], [2.99, 7.1, 14.12], [1.29, 1.26, 14.11], [5.09, 4.9, 14.12], [-2.92, 5.61, 14.14], [-0.82, 3.42, 14.14], [-2.92, 5.61, 16.02], [-0.82, 3.42, 16.02], [0.03, 6.34, 16.01], [1.28, 1.24, 16.01], [2.14, 4.16, 16.02], [2.97, 7.08, 16.01], [4.23, 1.96, 15.98], [5.08, 4.89, 16.01], [7.18, 2.69, 16.0], [-1.66, 6.83, 16.64], [0.45, 4.64, 16.64], [1.29, 7.56, 16.63], [2.55, 2.45, 16.62], [3.4, 5.38, 16.64], [-4.61, 6.11, 16.64], [5.5, 3.18, 16.62], [-2.5, 3.91, 16.65], [-0.4, 1.72, 16.64], [-2.51, 3.9, 18.54], [-0.41, 1.71, 18.53], [0.44, 4.63, 18.54], [-4.62, 6.09, 18.53], [2.55, 2.44, 18.53], [3.39, 5.36, 18.53], [-1.66, 6.82, 18.54], [5.49, 3.17, 18.52], [1.28, 7.55, 18.52], [-1.25, 5.12, 19.17], [0.86, 2.92, 19.15], [1.7, 5.85, 19.15], [-3.36, 7.3, 19.15], [3.81, 3.66, 19.14], [-4.2, 4.39, 19.16], [-0.4, 8.04, 19.16], [-2.09, 2.2, 19.15], [-6.3, 6.58, 19.15], [6.3, 3.63, 0.91], [5.03, 5.84, 0.9], [-5.06, 5.82, 0.9], [-0.02, 1.42, 0.9], [-1.29, 3.62, 0.87], [-2.52, 5.83, 0.88], [2.54, 1.43, 0.91], [1.24, 3.59, 0.89], [0.0, 5.79, 0.87], [5.08, 1.43, 0.9], [3.78, 3.62, 0.92], [2.51, 5.79, 0.9], [1.27, 7.98, 0.9], [7.56, 2.86, 2.96], [-2.55, 2.87, 2.96], [-3.81, 5.06, 2.96], [1.25, 0.67, 2.97], [-0.03, 2.85, 2.95], [-1.29, 5.05, 2.94], [-2.54, 7.24, 2.96], [2.5, 2.86, 2.96], [1.24, 5.04, 2.94], [-0.02, 7.23, 2.95], [5.04, 2.86, 2.97], [3.77, 5.06, 2.97], [2.51, 7.24, 2.96], [-2.56, 4.3, 5.03], [-3.82, 6.48, 5.04], [1.23, 2.1, 5.01], [-0.04, 4.29, 4.99], [-1.3, 6.48, 5.02], [3.75, 2.1, 5.02], [2.49, 4.29, 5.0], [1.22, 6.47, 5.0], [6.28, 2.1, 5.01], [5.03, 4.31, 5.0], [3.76, 6.48, 5.03], [-6.36, 6.47, 5.03], [-1.29, 2.1, 5.02], [-1.32, 3.53, 7.09], [-2.58, 5.75, 7.15], [2.48, 1.35, 7.11], [1.2, 3.52, 7.06], [-0.08, 5.71, 7.06], [4.98, 1.34, 7.07], [3.75, 3.54, 7.05], [2.47, 5.71, 7.06], [1.19, 7.88, 7.06], [6.29, 3.54, 7.04], [5.02, 5.74, 7.08], [-5.1, 5.72, 7.1], [-0.03, 1.31, 7.08], [-0.13, 2.67, 9.14], [-1.35, 4.89, 9.18], [1.12, 4.99, 9.12], [-0.18, 7.1, 9.12], [5.06, 2.79, 9.04], [3.74, 5.04, 9.12], [2.46, 7.13, 9.11], [7.52, 2.7, 9.09], [-2.63, 2.75, 9.14], [-3.82, 4.99, 9.19], [1.29, 0.54, 9.18], [1.27, 1.8, 11.38], [-0.01, 3.92, 11.25], [-1.13, 6.04, 11.33], [3.86, 1.14, 10.39], [2.38, 4.17, 11.57], [1.28, 6.33, 11.17], [6.16, 1.82, 11.14], [4.78, 3.92, 11.19], [3.76, 6.27, 11.23], [-6.42, 6.34, 11.14], [-1.49, 1.84, 11.19], [-2.6, 4.02, 11.3], [-3.89, 6.17, 11.39], [2.47, 2.85, 9.29]]}, "run_times": ["search for forms and paths on the learned potential PET-MAD, 15 runs (107 to 163 atoms): 2 to 4,444 s each on 8 vCPUs (AMD EPYC, AMD EPYC 9755).", "search for forms and paths on the learned potential PET-MAD, 3 runs (162 to 164 atoms): 44 to 5,068 s each on 16 vCPUs (AMD EPYC 9755, Intel Xeon).", "force constants on the learned potential PET-MAD, from which DFT's optimiser starts, 16 runs (162 to 163 atoms): 47 to 318 s each on 8 vCPUs (AMD EPYC, AMD EPYC 9755, Intel Xeon).", "r²SCAN relaxations of forms, paths and saddles in the DFT code, 18 runs (162 to 163 atoms): 16 to 152 s each on one H100.", "r²SCAN single point, with a search for lower electronic states, in the DFT code, 10 runs (162 to 163 atoms): 34 to 73 s each on one H100.", "PBEsol stresses of the perfect crystal, for its lattice, in the DFT code (1 atoms): 4 s on 16 vCPUs (AMD EPYC).", "PBEsol single point, with a search for lower electronic states, in the DFT code, 9 runs (107 to 163 atoms): 21 to 28 s each on one H100.", "RPBE stresses of the perfect crystal, for its lattice, in the DFT code (1 atoms): 5 s on 16 vCPUs (AMD EPYC).", "RPBE single point, with a search for lower electronic states, in the DFT code, 9 runs (107 to 163 atoms): 22 to 28 s each on one H100.", "r²SCAN single point, with a search for lower electronic states, in the DFT code, 7 runs (107 to 163 atoms): 23 to 45 s each on one H200.", "PBEsol single point, with a search for lower electronic states, in the DFT code (163 atoms): 28 s on one H200.", "RPBE single point, with a search for lower electronic states, in the DFT code (163 atoms): 33 s on one H200.", "r²SCAN relaxations of forms, paths and saddles in the DFT code, 8 runs (107 to 108 atoms): 240 to 584 s each on 8 vCPUs (AMD EPYC, Intel Xeon).", "r²SCAN single point, with a search for lower electronic states, in the DFT code (108 atoms): 371 s on 16 vCPUs (AMD EPYC).", "PBEsol single point, with a search for lower electronic states, in the DFT code (108 atoms): 364 s on 8 vCPUs (AMD EPYC).", "RPBE single point, with a search for lower electronic states, in the DFT code (108 atoms): 389 s on 8 vCPUs (AMD EPYC)."]}